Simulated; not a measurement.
{"material": "I4₁/amd ThCl₄(001) on P4/nmm ThOS(001)", "family": "junctions of semiconductors and insulators", "design": {"substrate": "ThOS", "film": "ThCl4", "fit": 1}, "method": "One abrupt interface between two stoichiometric slabs in vacuum, at 0 K, with the film strained to the substrate. Indices are on the axes of each space group's standard setting. Each crystal was relaxed beforehand in r²SCAN+rVV10 in VASP. The learned potential PET-MAD ranked its faces and endings, and with D3 chose the arrangement, and but for magnetic metals and some other magnets set the film's thinning and inner displacements and each slab's far face, which DFT holds as they are. r²SCAN+rVV10 in our DFT code (PAW, 480 eV, dipole correction) relaxed up to 6 Å on each side of the interface, and the same atoms of each slab alone, for up to three pairs of endings. The values are those of the pair with the highest work of separation less the cost of its two cuts, which is the potential's less what the bare slabs gain in DFT. Band edges are those of the unstrained bulk crystals in HSE06, plus any spin–orbit shift from r²SCAN in VASP, lined up by the atoms' potentials in each slab's middle, and followed to the interface along any field there.", "check_against_measurements": {"summary": "The valence offsets were compared with published measurements on 103 pairs, whatever face was measured, and the conduction offsets on 40, many of them derived from measured gaps. They were 0.91 and 0.93 eV off (root mean square). Half of the valence offsets were within 0.38 eV, but 19 missed by over 1 eV, and the worst by 3.9 eV. Sorted afterwards, those with a face that is said to be made neutral by a partly filled plane, or with a warning of a field, did no better than predicting no change, and those with a gap of over 6 eV were about 1.2 eV off. The work and the dipole are unchecked. About a fifth of the library was added after this comparison: most of its magnets, ordered alloys and semimetals, every crystal of over 24 atoms, and those with Pr, Nd or a noble gas.", "properties": {"valence offset": {"bar": "missed, with a mean error in a change of 0.92 eV, against a bar of 0.35 and 1.76 for predicting no change", "least_change_taken_as_resolved": "0.95 eV"}, "conduction offset": {"bar": "missed, with a mean error in a change of 0.70 eV, against a bar of 0.35 and 1.42 for predicting no change", "least_change_taken_as_resolved": "0.95 eV"}}}, "warnings": ["Nothing tests how far the two crystals would react in time, or whether this interface could be grown. Other faces, endings or oxygen contents can give very different values."], "substrate": {"formula": "ThOS", "space_group": "P4/nmm", "lattice_lengths_A": [3.967, 3.967, 6.753], "face": "(001)", "cells_in_the_ending": 1, "outer_planes_before_relaxing": "S, Th at 1.1 Å, O₂ at 2.4 Å", "on_the_relaxed_bare_face": "each element's outermost atom lies at a depth of 0.0 Å for S, 1.2 Å for Th and 2.5 Å for O", "hse06_gap_eV": 1.85, "r2scan_rvv10_gap_without_spin_orbit_coupling_eV": 1.46, "spin_orbit_coupling_included": true, "bare_ionisation_energy_eV": 6.82, "bare_electron_affinity_eV": 4.97}, "film": {"formula": "ThCl4", "space_group": "I4_1/amd", "lattice_lengths_A": [8.504, 8.504, 7.486], "face": "(001)", "cells_in_the_ending": 1, "outer_planes_before_relaxing": "Cl₂, Th at 0.6 Å, Cl₂ at 1.1 Å, Cl₂ at 1.9 Å", "on_the_relaxed_bare_face": "each element's outermost atom lies at a depth of 0.0 Å for Cl and 1.0 Å for Th", "note": "The lattice lengths are the unstrained crystal's, and the bare levels the strained film's.", "hse06_gap_eV": 5.08, "r2scan_rvv10_gap_without_spin_orbit_coupling_eV": 4.2, "spin_orbit_coupling_included": true, "bare_ionisation_energy_eV": 8.5, "bare_electron_affinity_eV": 3.42}, "fit": "1 cell of ThCl₄(001) on 5 of ThOS(001), with [100] along [120], in 78.7 Å² and 170 atoms; the film is strained by +4.3% and +4.3% in the plane and −4.1% along its normal", "values": {"valence_offset_eV": -2.09, "conduction_offset_eV": 1.14, "work_of_separation_J_per_m2": 0.54, "shortest_distance_across_A": 2.74, "interface_dipole_eV": -0.41, "alignment": "straddling (type I), with the lower conduction edge in ThOS and the higher valence edge in ThOS"}, "standard_errors": {}, "definitions": {"valence_offset_eV": "The film's valence edge less the substrate's.", "conduction_offset_eV": "The film's conduction edge less the substrate's.", "work_of_separation_J_per_m2": "The energy to part the interface into two relaxed slabs, with the film still strained.", "shortest_distance_across_A": "The shortest distance between an atom of the substrate and one of the film.", "interface_dipole_eV": "How far joining raises the film's levels against the substrate's, from where a common vacuum level puts them."}, "search": ["the learned potential PET-MAD, with D3's dispersion, relaxed 32 placings, and has a work of separation of 0.60 J/m² for this one", "ThOS ends, before relaxing and in one cell of its face, in S, Th at 1.1 Å, O₂ at 2.4 Å", "ThCl₄ ends, before relaxing and in one cell of its face, in Cl₂, Th at 0.6 Å, Cl₂ at 1.1 Å, Cl₂ at 1.9 Å"], "other_endings": [], "bonding": "shortest distance across 2.74 Å (Th–S, the film's atom first); contacts within 1.17 times their covalent radii and 0.7 Å of both atoms' shortest: Th–S 1.3 per nm² at 2.74 Å, Cl–Th 5.1 per nm² at 3.16–3.32 Å", "structure": {"cell_A": [[3.967, 7.934, 0.0], [-7.934, 3.967, 0.0], [0.0, 0.0, 57.6]], "symbols": "S Th O O Th S S Th O O Th S S Th O O Th S S Th O O Th S S Th O O Th S S Th O O Th S S Th O O Th S S Th O O Th S S Th O O Th S S Th O O Th S S Th O O Th S S Th O O Th S S Th O O Th S S Th O O Th S S Th O O Th S S Th O O Th S S Th O O Th S S Th O O Th S S Th O O Th S S Th O O Th S Cl Cl Th Cl Cl Cl Cl Th Cl Cl Cl Cl Th Cl Cl Cl Cl Th Cl Cl Cl Cl Th Cl Cl Cl Cl Th Cl Cl Cl Cl Th Cl Cl Cl Cl Th Cl Cl Cl Cl Th Cl Cl Cl Cl Th Cl Cl", "substrate_atoms": 120, "positions_from_the_learned_potential_A": [[-1.99, 3.97, 6.82], [-3.97, 5.95, 7.95], [-3.96, 3.97, 9.28], [-1.98, 5.95, 9.28], [-1.98, 3.97, 10.63], [-3.97, 5.95, 11.71], [-1.98, 3.97, 13.59], [-3.97, 5.95, 14.68], [-3.97, 3.97, 16.03], [-1.98, 5.95, 16.03], [-1.98, 3.97, 17.38], [-3.97, 5.95, 18.46], [-1.98, 3.97, 20.34], [-3.97, 5.95, 21.43], [-3.97, 3.97, 22.78], [-1.98, 5.95, 22.78], [-1.98, 3.97, 24.13], [-3.97, 5.95, 25.22], [-1.98, 3.97, 27.09], [-3.95, 5.95, 28.19], [-3.96, 3.96, 29.48], [-1.97, 5.95, 29.55], [-2.02, 3.94, 30.85], [-4.01, 5.91, 31.96], [-1.99, 7.94, 6.82], [-3.97, 9.92, 7.95], [-3.96, 7.93, 9.28], [-1.98, 9.92, 9.28], [-1.98, 7.94, 10.63], [-3.97, 9.92, 11.71], [-1.98, 7.93, 13.59], [-3.97, 9.92, 14.68], [-3.97, 7.93, 16.03], [-1.98, 9.92, 16.03], [-1.98, 7.93, 17.38], [-3.97, 9.92, 18.46], [-1.98, 7.93, 20.34], [-3.97, 9.92, 21.43], [-3.97, 7.93, 22.78], [-1.98, 9.92, 22.78], [-1.98, 7.93, 24.13], [-3.97, 9.92, 25.22], [-1.98, 7.93, 27.09], [-3.98, 9.91, 28.19], [-3.96, 7.93, 29.54], [-1.99, 9.91, 29.5], [-2.01, 7.97, 30.91], [-3.92, 9.96, 31.96], [-5.96, 3.97, 6.82], [-0.0, 1.98, 7.95], [-7.93, 3.97, 9.28], [-5.95, 5.95, 9.28], [-5.95, 3.97, 10.63], [0.0, 1.98, 11.71], [-5.95, 3.97, 13.59], [0.0, 1.98, 14.68], [0.0, 0.0, 16.03], [-5.95, 5.95, 16.03], [-5.95, 3.97, 17.38], [0.0, 1.98, 18.46], [-5.95, 3.97, 20.34], [0.0, 1.98, 21.43], [0.0, 0.0, 22.78], [-5.95, 5.95, 22.78], [-5.95, 3.97, 24.13], [0.0, 1.98, 25.22], [-5.95, 3.97, 27.09], [0.01, 2.0, 28.18], [-7.93, 3.97, 29.49], [-5.94, 5.96, 29.5], [-5.95, 3.97, 30.83], [0.04, 1.94, 31.92], [1.98, 3.97, 6.82], [-0.0, 5.95, 7.95], [0.0, 3.97, 9.28], [1.99, 5.95, 9.28], [1.98, 3.97, 10.63], [0.0, 5.95, 11.71], [1.98, 3.97, 13.59], [0.0, 5.95, 14.68], [0.0, 3.97, 16.03], [1.98, 5.95, 16.03], [1.98, 3.97, 17.38], [0.0, 5.95, 18.46], [1.98, 3.97, 20.34], [0.0, 5.95, 21.43], [0.0, 3.97, 22.78], [1.98, 5.95, 22.78], [1.98, 3.97, 24.13], [0.0, 5.95, 25.22], [1.98, 3.97, 27.09], [-0.0, 5.95, 28.21], [0.01, 3.98, 29.54], [1.98, 5.95, 29.54], [-5.92, 7.9, 30.91], [-0.0, 5.95, 31.92], [1.98, 7.94, 6.82], [-0.0, 9.92, 7.95], [0.0, 7.93, 9.28], [-1.98, 1.98, 9.28], [1.98, 7.94, 10.63], [-3.97, 1.98, 11.71], [1.98, 7.93, 13.59], [-3.97, 1.98, 14.68], [0.0, 7.93, 16.03], [-1.98, 1.98, 16.03], [1.98, 7.93, 17.38], [-3.97, 1.98, 18.46], [1.98, 7.93, 20.34], [-3.97, 1.98, 21.43], [0.0, 7.93, 22.78], [-1.98, 1.98, 22.78], [1.98, 7.93, 24.13], [-3.97, 1.98, 25.22], [1.98, 7.93, 27.09], [-0.01, 9.9, 28.18], [-0.0, 7.92, 29.54], [-1.98, 1.98, 29.5], [2.02, 7.96, 30.85], [-4.01, 2.03, 31.92], [-0.82, 4.4, 50.78], [0.75, 7.53, 50.77], [-2.01, 2.0, 49.74], [-4.23, 3.11, 50.35], [0.2, 0.9, 50.4], [-5.51, 8.7, 49.17], [-2.47, 7.2, 49.17], [-0.03, 5.96, 48.53], [-1.19, 3.62, 47.64], [1.16, 8.29, 47.64], [-2.77, 10.41, 47.4], [-5.23, 5.48, 47.4], [-3.99, 7.95, 46.8], [1.54, 5.18, 46.16], [-1.58, 6.74, 46.17], [-3.53, 2.75, 45.57], [-0.47, 1.24, 45.57], [-5.97, 3.98, 44.99], [-3.23, 9.48, 44.41], [-4.75, 6.42, 44.41], [-0.78, 4.44, 43.78], [0.73, 7.5, 43.78], [-2.0, 2.0, 43.19], [-4.44, 3.22, 42.61], [-7.5, 4.73, 42.61], [-5.52, 8.7, 41.98], [-2.46, 7.2, 41.98], [-0.02, 5.96, 41.4], [-1.25, 3.53, 40.82], [1.2, 8.4, 40.82], [-2.76, 10.39, 40.19], [-5.22, 5.51, 40.19], [-3.99, 7.95, 39.6], [1.51, 5.21, 39.02], [-1.55, 6.72, 39.02], [-3.5, 2.83, 38.46], [-0.5, 1.16, 38.46], [-5.97, 3.98, 37.81], [-3.33, 9.5, 37.19], [-4.67, 6.4, 37.18], [-0.73, 4.32, 36.88], [0.69, 7.61, 36.87], [-2.0, 2.0, 36.19], [-4.56, 3.0, 35.47], [-7.37, 4.95, 35.48], [1.92, 4.22, 34.09], [-1.92, 7.68, 34.1], [0.0, 5.95, 34.7], [-1.79, 3.87, 33.93], [1.78, 8.04, 33.93]], "relaxed_positions_A": [[-1.99, 3.97, 6.82], [-3.97, 5.95, 7.95], [-3.96, 3.97, 9.28], [-1.98, 5.95, 9.28], [-1.98, 3.97, 10.63], [-3.97, 5.95, 11.71], [-1.98, 3.97, 13.59], [-3.97, 5.95, 14.68], [-3.97, 3.97, 16.03], [-1.98, 5.95, 16.03], [-1.98, 3.97, 17.38], [-3.97, 5.95, 18.46], [-1.98, 3.97, 20.34], [-3.97, 5.95, 21.43], [-3.97, 3.97, 22.78], [-1.98, 5.95, 22.78], [-1.98, 3.97, 24.13], [-3.97, 5.95, 25.22], [-1.98, 3.97, 27.09], [-3.96, 5.95, 28.18], [-3.96, 3.96, 29.49], [-1.98, 5.95, 29.56], [-2.03, 3.94, 30.85], [-4.01, 5.91, 31.99], [-1.99, 7.94, 6.82], [-3.97, 9.92, 7.95], [-3.96, 7.93, 9.28], [-1.98, 9.92, 9.28], [-1.98, 7.94, 10.63], [-3.97, 9.92, 11.71], [-1.98, 7.93, 13.59], [-3.97, 9.92, 14.68], [-3.97, 7.93, 16.03], [-1.98, 9.92, 16.03], [-1.98, 7.93, 17.38], [-3.97, 9.92, 18.46], [-1.98, 7.93, 20.34], [-3.97, 9.92, 21.43], [-3.97, 7.93, 22.78], [-1.98, 9.92, 22.78], [-1.98, 7.93, 24.13], [-3.97, 9.92, 25.22], [-1.98, 7.93, 27.09], [-3.98, 9.92, 28.18], [-3.97, 7.93, 29.54], [-2.0, 9.9, 29.5], [-2.02, 7.98, 30.91], [-3.93, 9.96, 31.99], [-5.96, 3.97, 6.82], [-0.0, 1.98, 7.95], [-7.93, 3.97, 9.28], [-5.95, 5.95, 9.28], [-5.95, 3.97, 10.63], [0.0, 1.98, 11.71], [-5.95, 3.97, 13.59], [0.0, 1.98, 14.68], [0.0, 0.0, 16.03], [-5.95, 5.95, 16.03], [-5.95, 3.97, 17.38], [0.0, 1.98, 18.46], [-5.95, 3.97, 20.34], [0.0, 1.98, 21.43], [0.0, 0.0, 22.78], [-5.95, 5.95, 22.78], [-5.95, 3.97, 24.13], [0.0, 1.98, 25.22], [-5.95, 3.97, 27.09], [0.01, 2.0, 28.17], [-7.94, 3.97, 29.49], [-5.94, 5.96, 29.5], [-5.95, 3.97, 30.85], [0.05, 1.94, 31.95], [1.98, 3.97, 6.82], [-0.0, 5.95, 7.95], [0.0, 3.97, 9.28], [1.99, 5.95, 9.28], [1.98, 3.97, 10.63], [0.0, 5.95, 11.71], [1.98, 3.97, 13.59], [0.0, 5.95, 14.68], [0.0, 3.97, 16.03], [1.98, 5.95, 16.03], [1.98, 3.97, 17.38], [0.0, 5.95, 18.46], [1.98, 3.97, 20.34], [0.0, 5.95, 21.43], [0.0, 3.97, 22.78], [1.98, 5.95, 22.78], [1.98, 3.97, 24.13], [0.0, 5.95, 25.22], [1.98, 3.97, 27.09], [-0.0, 5.95, 28.2], [0.0, 3.98, 29.55], [1.98, 5.95, 29.56], [-5.92, 7.89, 30.91], [-0.0, 5.95, 31.97], [1.98, 7.94, 6.82], [-0.0, 9.92, 7.95], [0.0, 7.93, 9.28], [-1.98, 1.98, 9.28], [1.98, 7.94, 10.63], [-3.97, 1.98, 11.71], [1.98, 7.93, 13.59], [-3.97, 1.98, 14.68], [0.0, 7.93, 16.03], [-1.98, 1.98, 16.03], [1.98, 7.93, 17.38], [-3.97, 1.98, 18.46], [1.98, 7.93, 20.34], [-3.97, 1.98, 21.43], [0.0, 7.93, 22.78], [-1.98, 1.98, 22.78], [1.98, 7.93, 24.13], [-3.97, 1.98, 25.22], [1.98, 7.93, 27.09], [-0.01, 9.9, 28.17], [-0.0, 7.92, 29.55], [-1.98, 1.98, 29.51], [2.03, 7.96, 30.85], [-4.02, 2.03, 31.95], [-0.81, 4.4, 50.82], [0.76, 7.53, 50.82], [-2.0, 1.99, 49.78], [-4.22, 3.1, 50.39], [0.21, 0.9, 50.44], [-5.5, 8.7, 49.22], [-2.47, 7.19, 49.21], [-0.02, 5.96, 48.57], [-1.18, 3.62, 47.68], [1.17, 8.29, 47.68], [-2.76, 10.41, 47.45], [-5.22, 5.48, 47.44], [-3.98, 7.94, 46.84], [1.55, 5.18, 46.2], [-1.57, 6.74, 46.21], [-3.53, 2.74, 45.61], [-0.47, 1.24, 45.61], [-5.96, 3.98, 45.03], [-3.23, 9.47, 44.45], [-4.74, 6.42, 44.45], [-0.77, 4.43, 43.82], [0.73, 7.49, 43.82], [-2.0, 1.99, 43.24], [-4.43, 3.22, 42.65], [-7.49, 4.73, 42.65], [-5.51, 8.69, 42.02], [-2.45, 7.19, 42.02], [-0.01, 5.96, 41.44], [-1.24, 3.52, 40.86], [1.21, 8.4, 40.86], [-2.75, 10.38, 40.23], [-5.22, 5.51, 40.23], [-3.98, 7.94, 39.65], [1.52, 5.2, 39.06], [-1.54, 6.71, 39.06], [-3.51, 2.85, 38.51], [-0.49, 1.13, 38.5], [-5.96, 3.98, 37.83], [-3.33, 9.49, 37.25], [-4.62, 6.39, 37.25], [-0.71, 4.29, 36.94], [0.68, 7.63, 36.94], [-2.0, 1.99, 36.2], [-4.58, 2.97, 35.54], [-7.34, 4.99, 35.55], [1.93, 4.23, 34.21], [-1.93, 7.68, 34.2], [-0.0, 5.95, 34.71], [-1.8, 3.85, 33.99], [1.8, 8.05, 34.0]], "largest_force_eV_per_A": 0.02}, "notes_on_the_results": {"warnings": ["In the slab of ThCl₄, the elements' potentials have shifted from the bulk's by amounts that differ by 0.46 eV, and their mean places its edges."]}, "run_times": ["structure search with the learned potential PET-MAD and D3 (170 atoms): 314 s on 16 vCPUs (AMD EPYC).", "r²SCAN+rVV10 potentials and edges of a bulk crystal in our DFT code, 2 runs (6 to 10 atoms): 5 to 9 s each on 16 vCPUs (AMD EPYC, Intel Xeon).", "HSE06 band edges of a bulk crystal in our DFT code, 2 runs (6 to 10 atoms): 6 to 11 s each on 16 vCPUs (AMD EPYC).", "r²SCAN+rVV10 relaxation of a slab in our DFT code, 3 runs (50 to 170 atoms): 38 to 769 s each on 16 vCPUs (Intel Xeon).", "r²SCAN+rVV10 single point of a slab in our DFT code (170 atoms): 259 s on 60 vCPUs (Intel Xeon).", "r²SCAN+rVV10 single point of a slab in our DFT code, 2 runs (50 to 120 atoms): 70 to 386 s each on 16 vCPUs (Intel Xeon)."]}